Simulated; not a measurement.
{"formula": "AgMoO3F", "space_group": "P2_1/m", "property": "elastic stiffness", "method": {"name": "r²SCAN, from the stresses under strains of about 1% with the atoms relaxed, at 0 K", "program": "dft", "known_error": "In our tests of r²SCAN on semiconductors and insulators without moments, the bulk modulus was typically 6% from the measured one (167 crystals), and the shear modulus 4%, mostly too high (57)."}, "notes": ["The constants are the independent ones, in Voigt's notation, with x along a and y in the plane of a and b.", "The first three moduli are a polycrystal's, as Hill's means of Reuss's and Voigt's bounds, and they give the sound speeds and the Debye temperature. The hydrostatic bulk modulus is a single crystal's, in the limit of zero pressure. The minimum conductivity is Cahill's estimate of what vibrations alone would carry in the same solid fully disordered, at high temperature, and isn't the crystal's.", "An elastically stable crystal can still have unstable vibrations.", "The remaining notes are on the crystal's structure and ground state.", "r²SCAN puts Cu's and Ag's filled d levels too high, so such a compound's gap is typically 0.8 to 1.5 eV too narrow, and can close."], "caution": "Some of these results are doubtful; see the notes after them.", "structure": {"cell": {"a": 6.751, "b": 3.692, "c": 7.683, "beta": 117.95}, "sites": [["Ag", "2e", 0.0843, 0.25, 0.1806], ["Mo", "2e", 0.4271, 0.25, 0.7841], ["O", "2e", 0.2874, 0.25, 0.5348], ["O", "2e", 0.5695, 0.25, 0.1394], ["O", "2e", 0.7096, 0.25, 0.8331], ["F", "2e", 0.1407, 0.25, 0.8147]], "relaxed_in": "r²SCAN", "starting_structure": "a guess, made by putting other elements into another crystal's structure, and relaxing or resizing it with learned potentials"}, "values": {"bulk_modulus_GPa": 72.5, "shear_modulus_GPa": 15.9, "young_modulus_GPa": 44.4, "poisson_ratio": 0.4, "elastically_stable": true, "elastic_constants_GPa": {"C11": 126, "C12": 65.0, "C13": 41.4, "C22": 208, "C23": 54.1, "C33": 74.8, "C44": 5.3, "C55": 2.7, "C66": 31.8, "C15": -1.3, "C25": -0.1, "C35": 2.9, "C46": -1.4}, "density_g_per_cm3": 5.32, "hydrostatic_bulk_modulus_GPa": 63.9, "bulk_modulus_bounds_GPa": [63.9, 81.0], "shear_modulus_bounds_GPa": [7.3, 24.5], "universal_anisotropy_index": 12, "bulk_over_shear_modulus": 4.56, "young_moduli_along_x_y_z_GPa": [93.4, 156, 51.2], "linear_compressibilities_along_x_y_z_per_TPa": [3.8, 0.72, 11.1], "longitudinal_sound_speed_km_per_s": 4.2, "transverse_sound_speed_km_per_s": 1.73, "mean_sound_speed_km_per_s": 1.96, "debye_temperature_K": 241, "minimum_lattice_thermal_conductivity_W_per_m_K": 0.73}, "ground_state": {"method": "r²SCAN", "program": "dft", "energy_above_hull_meV_per_atom": 0, "magnetic_order": "none"}, "notes_on_the_results": {"notes": ["The crystal is so anisotropic that its polycrystal's shear modulus, and what follows from that, is only a rough guide.", "The remaining notes are on the crystal's structure and ground state.", "The crystal's relaxation moved far from the starting structure."]}, "run_times": {"this_property": ["r²SCAN relaxation in a fixed cell for the elastic constants, 9 runs (12 atoms, 112 k-points): from 7 s (2 steps) to 22 s (8 steps) on 16 vCPUs (AMD EPYC), summing to 2.5 min."]}}